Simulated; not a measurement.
{"formula": "Na3MnH8", "space_group": "I-42m", "property": "elastic stiffness", "method": {"name": "r²SCAN, from the stresses under strains of about 1% with the atoms relaxed, at 0 K", "program": "dft", "known_error": "In our tests of r²SCAN on semiconductors and insulators without moments, the bulk modulus was typically 6% from the measured one (167 crystals), and the shear modulus 4%, mostly too high (57)."}, "notes": ["The constants are the independent ones, in Voigt's notation, with x along a and y in the plane of a and b.", "The first three moduli are a polycrystal's, as Hill's means of Reuss's and Voigt's bounds, and they give the sound speeds and the Debye temperature. The hydrostatic bulk modulus is a single crystal's, in the limit of zero pressure. The minimum conductivity is Cahill's estimate of what vibrations alone would carry in the same solid fully disordered, at high temperature, and isn't the crystal's.", "An elastically stable crystal can still have unstable vibrations.", "The remaining notes are on the crystal's structure and ground state.", "The gap in r²SCAN is typically 20 to 30% too narrow, by our tests."], "values": {"bulk_modulus_GPa": 39.1, "shear_modulus_GPa": 22.9, "young_modulus_GPa": 57.4, "poisson_ratio": 0.26, "elastically_stable": true, "elastic_constants_GPa": {"C11": 84.1, "C12": 13.2, "C13": 26.5, "C33": 54.0, "C44": 26.5, "C66": 15.2}, "density_g_per_cm3": 2.08, "hydrostatic_bulk_modulus_GPa": 38.8, "bulk_modulus_bounds_GPa": [38.8, 39.4], "shear_modulus_bounds_GPa": [21.7, 24.0], "universal_anisotropy_index": 0.56, "bulk_over_shear_modulus": 1.71, "young_moduli_along_x_y_z_GPa": [71.1, 71.1, 39.6], "linear_compressibilities_along_x_y_z_per_TPa": [7.14, 7.14, 11.5], "longitudinal_sound_speed_km_per_s": 5.78, "transverse_sound_speed_km_per_s": 3.31, "mean_sound_speed_km_per_s": 3.68, "debye_temperature_K": 531, "minimum_lattice_thermal_conductivity_W_per_m_K": 1.6}, "structure": {"cell": {"a": 5.432, "c": 7.126}, "sites": [["Na", "2a", 0, 0, 0], ["Na", "4d", 0, 0.5, 0.25], ["Mn", "2b", 0, 0, 0.5], ["H", "8i", 0.1134, 0.1134, 0.3217], ["H", "8i", 0.202, 0.202, 0.551]], "relaxed_in": "r²SCAN", "starting_structure": "a guess, made by putting other elements into another crystal's structure, and relaxing or resizing it with learned potentials"}, "ground_state": {"method": "r²SCAN", "program": "dft", "energy_above_hull_meV_per_atom": 4, "magnetic_order": "none"}, "notes_on_the_results": {"notes": ["The remaining notes are on the crystal's structure and ground state.", "The crystal's relaxation began in space group C2 with 12 atoms in the primitive cell, and ended within 0.03 Å of the higher symmetry of space group I-42m."]}, "run_times": {"this_property": ["r²SCAN relaxation in a fixed cell for the elastic constants, 9 runs (12 atoms, 192 k-points): from 8 s (1 step) to 25 s (6 steps) on 16 vCPUs (Intel Xeon), summing to 2.4 min."]}}